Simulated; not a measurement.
{"formula": "MgMnCr4Se8", "space_group": "F-43m", "property": "magnetocrystalline anisotropy and orbital moments", "method": {"name": "r²SCAN with spin–orbit coupling, by second variation with a local stand-in for r²SCAN's exchange–correlation kernel in the spins' response", "program": "dft", "known_error": "We haven't tested its orbital moments against measurements."}, "notes": ["The crystal and its order are cubic, so to second order in the coupling no direction is favoured. The fourth-order constant that is left isn't calculated.", "Orbital moments are means over a site's atoms, within atomic spheres, in second variation, and positive where parallel to the atom's spin.", "The finest k-mesh has 64 points, with 169 empty bands and a smearing of 0.05 eV.", "An element's sites are numbered as they come in the structure.", "The remaining notes are on the crystal's structure and ground state.", "r²SCAN can choose the wrong magnetic order, or give one to a crystal that really has none."], "caution": "The crystal's structure or ground state is in some doubt; see the notes after the results.", "structure": {"cell": {"a": 10.688}, "sites": [["Mg", "4a", 0, 0, 0], ["Mn", "4c", 0.25, 0.25, 0.25], ["Cr", "16e", 0.6253, 0.6253, 0.6253], ["Se", "16e", 0.3859, 0.3859, 0.3859], ["Se", "16e", 0.8628, 0.8628, 0.8628]], "relaxed_in": "r²SCAN", "starting_structure": "a guess, made by putting other elements into another crystal's structure, and relaxing or resizing it with learned potentials"}, "values": {"anisotropy_constant_MJ_per_m3": null, "spin_magnetisation_T": 0.65, "orbital_moments_μB": {"spins along a": {"Mn": 0.009, "Cr": -0.004, "Se1": 0.003, "Se2": 0.003}}}, "ground_state": {"method": "r²SCAN", "program": "dft", "energy_above_hull_meV_per_atom": 0, "magnetic_order": "ferromagnetic"}, "notes_on_the_results": {"notes": ["Spin–orbit coupling is added to the collinear state by second variation. In r²SCAN the spin moments within atomic spheres are Mn 4.24, Cr 3.00, Se1 −0.09, Se2 −0.09 μB. Without spin–orbit coupling, and on a rough k-mesh, the gap is about 0.8 eV.", "The remaining notes are on the crystal's structure and ground state.", "The gap depends on the magnetic order: on the k-points of the final runs in r²SCAN, an order with opposed spins at +14.4 meV per Mn or Cr atom has a gap about 0.4 eV wider than the given order's.", "Without a U, the gap in r²SCAN of a compound with moments on an open d shell can be several times too narrow."]}, "run_times": {"this_property": ["r²SCAN single point with force-theorem magnetic anisotropy (14 atoms, 4×4×4 k-mesh, spin-polarised): 2.1 min on 4 vCPUs (AMD EPYC)."]}}